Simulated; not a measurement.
{"material": "Pm-3n Nb₃Ge(100) on P6₃mc BeO(10-10)", "family": "metals on semiconductors and insulators", "design": {"substrate": "BeO", "film": "Nb3Ge", "fit": 1}, "method": "One abrupt interface between two stoichiometric slabs in vacuum, at 0 K, with the film strained to the substrate. Indices are on the axes of each space group's standard setting. Each crystal was relaxed beforehand in r²SCAN+rVV10 in VASP. The learned potential PET-MAD ranked its faces and endings, and with D3 chose the arrangement, and but for magnetic metals and some other magnets set the film's thinning and inner displacements and each slab's far face, which DFT holds as they are. r²SCAN+rVV10 in our DFT code (PAW, 480 eV, dipole correction) relaxed up to 6 Å on each side of the interface, and the same atoms of each slab alone, for up to three pairs of endings. The values are those of the pair with the highest work of separation less the cost of its two cuts, which is the potential's less what the bare slabs gain in DFT. Band edges are those of the unstrained bulk crystals in HSE06, plus any spin–orbit shift from r²SCAN in VASP, lined up by the atoms' potentials in each slab's middle, and followed to the interface along any field there.", "check_against_measurements": {"summary": "The barriers were compared with published measurements on 249 pairs, whatever face was measured and with a pair's two barriers related by its measured gap, and were 0.45 eV off for electrons and 0.53 for holes (root mean square), with the largest misses on wide gaps. Their differences between two substrates under one metal beat predicting none, though for electrons only narrowly without the gaps of over 5 eV, but those between two metals on one substrate didn't: they were 0.44 eV off against 0.38, though 70% of those measured at 0.2 eV or more had the right sign. The works were compared with those of 62 pairs, mostly from liquid drops on ceramics or glass and then raised by 28% (the median by which the solid metals' calculated surface energies exceed their liquids' measured surface tensions), and were 0.76 J/m² too high on average, most of all on nitrides, SiC and diamond, and their differences were worse than predicting none (1.04 against 0.54 J/m²). The dipole is unchecked. Where two metals' barriers were calculated to differ by 0.65 eV or more, the measured difference was typically a third of that, so a ranking of metals is the calculation's, and may not hold in real contacts. The 25 electron barriers that were calculated at 0.6 eV or less, with 1.5 eV or more for holes, were 0.5 eV too low on average. About a fifth of the library was added after this comparison: most of its magnets, ordered alloys and semimetals, every crystal of over 24 atoms, and those with Pr, Nd or a noble gas. Eleven electron barriers with those metals, seven of them Cr's, were then 0.77 eV off, or 0.43 without Cr on BN, which was 2.2 eV too low. Three more were stopped unfinished.", "properties": {"electron barrier": {"bar": "missed, with an error in a change of substrate of 0.63 eV, against a bar of 0.40 and 1.31 for predicting no change", "least_change_taken_as_resolved": "0.65 eV"}, "hole barrier": {"bar": "missed, with an error in a change of substrate of 0.80 eV, against a bar of 0.40 and 1.71 for predicting no change", "least_change_taken_as_resolved": "0.8 eV"}}, "failed": {"a barrier's change between two metals on one substrate": "an error of 0.44 eV, against a bar of 0.40 and 0.38 for predicting no change", "work of separation": "an error in a change of 1.04 J/m², against a bar of 0.45 and 0.54 for predicting no change"}}, "known_limit": "Against measurements of liquid metals on crystals with a gap, this method's works of separation did worse than predicting no change. They are those of ideal, clean faces, and can be many times the measured ones, above all on diamond, SiC and nitrides.", "warnings": ["Nothing tests how far the two crystals would react in time, or whether this interface could be grown. Other faces, endings or oxygen contents can give very different values."], "substrate": {"formula": "BeO", "space_group": "P6_3mc", "lattice_lengths_A": [2.689, 2.689, 4.366], "face": "(10-10)", "cells_in_the_ending": 1, "outer_planes_before_relaxing": "BeO, BeO at 0.8 Å, BeO at 2.3 Å", "on_the_relaxed_bare_face": "each element's outermost atom lies at a depth of 0.0 Å for O and 0.2 Å for Be", "hse06_gap_eV": 9.59, "r2scan_rvv10_gap_without_spin_orbit_coupling_eV": 8.51, "spin_orbit_coupling_included": false, "bare_ionisation_energy_eV": 8.48, "bare_electron_affinity_eV": -1.11}, "film": {"formula": "Nb3Ge", "space_group": "Pm-3n", "lattice_lengths_A": [5.134, 5.134, 5.134], "face": "(100)", "cells_in_the_ending": 1, "outer_planes_before_relaxing": "Nb₂Ge, Nb at 1.3 Å, Nb₂Ge at 2.6 Å", "on_the_relaxed_bare_face": "each element's outermost atom lies at a depth of 0.0 Å for Ge and 0.1 Å for Nb", "note": "The lattice lengths are the unstrained crystal's, and the bare levels the strained film's.", "bare_work_function_eV": 4.03}, "fit": "3 cells of Nb₃Ge(100) on 7 of BeO(10-10), with [010] along [1-21-3], in 82.2 Å² and 256 atoms; the film is strained by +4.4% and −0.5% in the plane and −1.2% along its normal", "values": {"electron_barrier_eV": 4.84, "hole_barrier_eV": 4.76, "work_of_separation_J_per_m2": 1.07, "shortest_distance_across_A": 2.17, "interface_dipole_eV": 0.31}, "standard_errors": {}, "definitions": {"electron_barrier_eV": "The substrate's conduction edge less the Fermi level.", "hole_barrier_eV": "The Fermi level less the substrate's valence edge.", "work_of_separation_J_per_m2": "The energy to part the interface into two relaxed slabs, with the film still strained.", "shortest_distance_across_A": "The shortest distance between an atom of the substrate and one of the film.", "interface_dipole_eV": "How far joining raises the film's levels against the substrate's, from where a common vacuum level puts them."}, "search": ["the learned potential PET-MAD, with D3's dispersion, relaxed 32 placings of 2 pairs of endings, and has a work of separation of 1.44 J/m² for this one", "BeO ends, before relaxing and in one cell of its face, in BeO, BeO at 0.8 Å, BeO at 2.3 Å", "Nb₃Ge ends, before relaxing and in one cell of its face, in Nb₂Ge, Nb at 1.3 Å, Nb₂Ge at 2.6 Å"], "other_endings": ["in the same DFT with Nb₃Ge ending in Nb, Nb₂Ge at 1.3 Å, Nb at 2.6 Å, which ranks 0.11 J/m² behind: electron barrier 4.36 eV, hole barrier 5.23 eV, dipole +0.46 eV and work of separation 1.04 J/m², with a bare work function of 3.71 eV for Nb₃Ge and Nb–O nearest across (its joined cell's furthest atom, of Nb, moved 1.09 Å)"], "bonding": "shortest distance across 2.17 Å (Nb–O, the film's atom first); contacts within 1.17 times their covalent radii and 0.7 Å of both atoms' shortest: Nb–O 7.3 per nm² at 2.17–2.65 Å, Nb–Be 11.0 per nm² at 2.62–3.02 Å", "structure": {"cell_A": [[2.689, 4.366, 0.0], [-13.443, 8.732, 0.0], [0.0, 0.0, 43.2]], "symbols": "Be O Be O Be O Be O Be O Be O Be O Be O Be O Be O Be O Be O Be O Be O Be O Be O Be O Be O Be O Be O Be O Be O Be O Be O Be O Be O Be O Be O Be O Be O Be O Be O Be O Be O Be O Be O Be O Be O Be O Be O Be O Be O Be O Be O Be O Be O Be O Be O Be O Be O Be O Be O Be O Be O Be O Be O Be O Be O Be O Be O Be O Be O Be O Be O Be O Be O Be O Be O Be O Be O Be O Be O Be O Be O Be O Be O Be O Be O Be O Be O Be O Be O Be O Be O Be O Be O Be O Be O Be O Be O Be O Be O Be O Be O Be O Be O Be O Be O Nb Nb Nb Ge Nb Nb Nb Ge Nb Nb Nb Ge Nb Nb Nb Ge Nb Nb Nb Ge Nb Nb Nb Ge Nb Nb Nb Ge Nb Nb Nb Ge Nb Nb Nb Ge Nb Nb Nb Ge Nb Nb Nb Ge Nb Nb Nb Ge Nb Nb Nb Ge Nb Nb Nb Ge Nb Nb Nb Ge", "substrate_atoms": 196, "positions_from_the_learned_potential_A": [[-10.76, 8.59, 7.78], [-10.76, 7.11, 7.56], [-9.41, 10.93, 8.2], [-9.41, 9.27, 8.26], [-12.1, 8.72, 9.89], [-9.41, 11.45, 9.85], [-8.07, 10.93, 10.61], [-8.07, 9.27, 10.61], [-10.75, 8.73, 12.17], [-10.75, 7.08, 12.17], [-9.41, 10.92, 12.94], [-9.41, 9.27, 12.94], [-12.1, 8.73, 14.5], [-9.41, 11.45, 14.5], [-8.07, 10.92, 15.27], [-8.07, 9.27, 15.27], [-10.75, 8.73, 16.82], [-10.75, 7.08, 16.82], [-9.41, 10.92, 17.6], [-9.41, 9.27, 17.6], [-12.11, 8.74, 19.14], [-9.41, 11.45, 19.18], [-10.75, 10.92, 19.92], [-10.77, 9.27, 19.94], [-10.79, 8.72, 21.48], [-10.8, 7.07, 21.57], [-9.44, 10.82, 22.25], [-9.46, 9.21, 22.26], [-8.07, 8.59, 7.78], [-8.07, 7.11, 7.56], [-9.41, 6.56, 8.2], [-6.72, 9.27, 8.26], [-9.41, 8.72, 9.89], [-9.41, 7.09, 9.85], [-8.07, 6.56, 10.61], [-5.38, 9.27, 10.61], [-8.07, 8.73, 12.17], [-8.07, 7.08, 12.17], [-9.41, 6.55, 12.94], [-6.72, 9.27, 12.94], [-9.41, 8.73, 14.5], [-9.41, 7.08, 14.5], [-8.07, 6.55, 15.27], [-5.38, 9.27, 15.27], [-8.07, 8.73, 16.82], [-8.07, 7.08, 16.82], [-9.41, 6.55, 17.6], [-6.72, 9.27, 17.6], [-9.42, 8.73, 19.14], [-9.42, 7.07, 19.2], [-8.08, 10.88, 19.91], [-8.1, 9.25, 19.92], [-8.06, 8.7, 21.49], [-8.05, 7.06, 21.6], [-9.43, 6.39, 22.17], [-6.71, 9.24, 22.06], [-5.38, 4.23, 7.78], [-2.69, 7.11, 7.56], [-4.03, 6.56, 8.2], [-4.04, 4.9, 8.26], [-4.03, 8.72, 9.89], [-4.03, 7.09, 9.85], [-2.69, 6.56, 10.61], [-2.69, 4.9, 10.61], [-5.38, 4.37, 12.17], [-2.69, 7.08, 12.17], [-4.03, 6.55, 12.94], [-4.03, 4.9, 12.94], [-4.03, 8.73, 14.5], [-4.03, 7.08, 14.5], [-2.69, 6.55, 15.27], [-2.69, 4.9, 15.27], [-5.38, 4.37, 16.82], [-2.69, 7.08, 16.82], [-4.03, 6.55, 17.6], [-4.03, 4.9, 17.6], [-6.71, 4.37, 19.12], [-4.03, 7.09, 19.15], [-5.35, 6.54, 19.88], [-5.36, 4.89, 19.92], [-5.37, 4.33, 21.45], [-2.69, 7.06, 21.46], [-4.0, 6.48, 22.16], [-4.05, 4.87, 22.31], [-5.38, 8.59, 7.78], [-5.38, 7.11, 7.56], [-6.72, 6.56, 8.2], [-6.72, 4.9, 8.26], [-6.72, 8.72, 9.89], [-6.72, 7.09, 9.85], [-5.38, 6.56, 10.61], [-5.38, 4.9, 10.61], [-5.38, 8.73, 12.17], [-5.38, 7.08, 12.17], [-6.72, 6.55, 12.94], [-6.72, 4.9, 12.94], [-6.72, 8.73, 14.5], [-6.72, 7.08, 14.5], [-5.38, 6.55, 15.27], [-5.38, 4.9, 15.27], [-5.38, 8.73, 16.82], [-5.38, 7.08, 16.82], [-6.72, 6.55, 17.6], [-6.72, 4.9, 17.6], [-6.72, 8.74, 19.15], [-6.72, 7.08, 19.19], [-8.06, 6.51, 19.9], [-5.34, 9.26, 19.91], [-5.35, 8.73, 21.49], [-5.3, 7.08, 21.47], [-6.63, 6.49, 22.09], [-6.64, 4.93, 22.24], [-2.69, 4.23, 7.78], [-2.69, 2.74, 7.56], [-1.35, 6.56, 8.2], [-1.35, 4.9, 8.26], [-4.03, 4.35, 9.89], [-4.03, 2.72, 9.85], [-2.69, 2.19, 10.61], [-0.0, 4.9, 10.61], [-2.69, 4.37, 12.17], [-2.69, 2.72, 12.17], [-1.34, 6.55, 12.94], [-1.34, 4.9, 12.94], [-4.03, 4.37, 14.5], [-4.03, 2.72, 14.5], [-2.69, 2.18, 15.27], [-0.0, 4.9, 15.27], [-2.69, 4.37, 16.82], [-2.69, 2.72, 16.82], [-1.34, 6.55, 17.6], [-1.34, 4.9, 17.6], [-4.03, 4.37, 19.12], [-4.04, 2.72, 19.14], [-2.69, 6.53, 19.86], [-2.7, 4.91, 19.9], [-2.68, 4.4, 21.44], [-2.75, 2.77, 21.44], [-1.36, 6.45, 22.14], [-1.37, 4.91, 22.19], [-10.76, 12.96, 7.78], [-10.76, 11.48, 7.56], [1.34, 2.2, 8.2], [-12.1, 9.27, 8.26], [1.34, 4.35, 9.89], [1.34, 2.72, 9.85], [-10.76, 10.93, 10.61], [-10.75, 9.27, 10.61], [-10.75, 13.1, 12.17], [-10.75, 11.45, 12.17], [-12.1, 10.92, 12.94], [-12.1, 9.27, 12.94], [1.34, 4.37, 14.5], [1.34, 2.72, 14.5], [-10.75, 10.92, 15.27], [-10.75, 9.27, 15.27], [-10.75, 13.1, 16.82], [-10.75, 11.45, 16.82], [-12.1, 10.92, 17.6], [-12.1, 9.27, 17.6], [1.35, 4.38, 19.14], [1.36, 2.73, 19.16], [0.02, 2.2, 19.87], [0.0, 0.56, 19.94], [-0.03, 0.07, 21.51], [-10.75, 11.5, 21.55], [1.32, 2.24, 22.17], [-12.12, 9.36, 22.24], [-0.0, 4.23, 7.78], [-0.0, 2.74, 7.56], [-1.35, 2.2, 8.2], [1.34, 4.9, 8.26], [-1.34, 4.35, 9.89], [-1.35, 2.72, 9.85], [-0.0, 2.19, 10.61], [-0.0, 0.54, 10.61], [-0.0, 4.37, 12.17], [-0.0, 2.72, 12.17], [-1.34, 2.18, 12.94], [1.34, 4.9, 12.94], [-1.34, 4.37, 14.5], [-1.34, 2.72, 14.5], [-0.0, 2.18, 15.27], [-0.0, 0.53, 15.27], [-0.0, 4.37, 16.82], [-0.0, 2.72, 16.82], [-1.34, 2.18, 17.6], [1.34, 4.9, 17.6], [-1.34, 4.38, 19.13], [-1.34, 2.73, 19.16], [-2.71, 2.18, 19.84], [0.0, 4.93, 19.91], [-0.0, 4.46, 21.52], [0.02, 2.82, 21.46], [-1.37, 2.25, 21.94], [1.35, 5.11, 22.21], [-5.26, 8.11, 35.64], [-7.67, 6.65, 34.38], [-5.52, 5.21, 34.38], [-7.5, 9.57, 34.46], [-5.25, 8.12, 33.28], [-9.5, 6.31, 31.95], [-8.18, 8.46, 31.95], [-6.6, 5.93, 31.84], [-5.25, 8.11, 30.66], [-7.71, 6.67, 29.38], [-5.48, 5.19, 29.39], [-7.49, 9.57, 29.39], [-5.24, 8.12, 28.09], [-9.46, 6.35, 26.95], [-8.16, 8.52, 26.88], [-6.55, 5.92, 26.9], [-5.27, 8.16, 25.48], [-7.73, 6.82, 24.54], [-5.57, 5.21, 24.29], [-7.42, 9.79, 24.57], [-0.78, 5.2, 35.64], [-3.19, 3.74, 34.38], [-1.04, 2.3, 34.38], [-3.01, 6.66, 34.46], [-0.77, 5.2, 33.28], [-5.02, 3.4, 31.95], [-3.7, 5.55, 31.95], [-2.12, 3.02, 31.84], [-0.77, 5.2, 30.66], [-3.23, 3.76, 29.38], [-1.0, 2.27, 29.39], [-3.01, 6.66, 29.39], [-0.78, 5.18, 28.05], [-5.01, 3.41, 26.85], [-3.67, 5.55, 26.85], [-2.14, 3.0, 26.87], [-0.85, 5.13, 25.39], [-3.23, 3.83, 24.33], [-1.12, 1.89, 24.47], [-3.03, 6.74, 24.5], [-9.74, 11.02, 35.64], [-12.16, 9.56, 34.38], [-10.0, 8.12, 34.38], [1.47, 3.75, 34.46], [-9.73, 11.03, 33.28], [-0.54, 0.49, 31.95], [0.78, 2.64, 31.95], [-11.08, 8.84, 31.84], [-9.73, 11.02, 30.66], [-12.19, 9.58, 29.38], [-9.96, 8.1, 29.39], [1.47, 3.75, 29.39], [-9.73, 11.02, 28.1], [-0.6, 0.42, 26.82], [0.77, 2.56, 26.95], [-11.06, 8.83, 26.91], [-9.72, 11.04, 25.48], [-12.18, 9.39, 24.39], [-9.86, 8.35, 24.32], [1.32, 3.42, 24.52]], "relaxed_positions_A": [[-10.76, 8.59, 7.78], [-10.76, 7.11, 7.56], [-9.41, 10.93, 8.2], [-9.41, 9.27, 8.26], [-12.1, 8.72, 9.89], [-9.41, 11.45, 9.85], [-8.07, 10.93, 10.61], [-8.07, 9.27, 10.61], [-10.75, 8.73, 12.17], [-10.75, 7.08, 12.17], [-9.41, 10.92, 12.94], [-9.41, 9.27, 12.94], [-12.1, 8.73, 14.5], [-9.41, 11.45, 14.5], [-8.07, 10.92, 15.27], [-8.07, 9.27, 15.27], [-10.75, 8.73, 16.82], [-10.75, 7.08, 16.82], [-9.41, 10.92, 17.6], [-9.41, 9.27, 17.6], [-12.1, 8.74, 19.16], [-9.41, 11.45, 19.16], [-10.75, 10.92, 19.94], [-10.77, 9.27, 19.95], [-10.78, 8.72, 21.51], [-10.8, 7.06, 21.52], [-9.43, 10.8, 22.26], [-9.46, 9.21, 22.26], [-8.07, 8.59, 7.78], [-8.07, 7.11, 7.56], [-9.41, 6.56, 8.2], [-6.72, 9.27, 8.26], [-9.41, 8.72, 9.89], [-9.41, 7.09, 9.85], [-8.07, 6.56, 10.61], [-5.38, 9.27, 10.61], [-8.07, 8.73, 12.17], [-8.07, 7.08, 12.17], [-9.41, 6.55, 12.94], [-6.72, 9.27, 12.94], [-9.41, 8.73, 14.5], [-9.41, 7.08, 14.5], [-8.07, 6.55, 15.27], [-5.38, 9.27, 15.27], [-8.07, 8.73, 16.82], [-8.07, 7.08, 16.82], [-9.41, 6.55, 17.6], [-6.72, 9.27, 17.6], [-9.42, 8.73, 19.16], [-9.42, 7.07, 19.17], [-8.08, 10.89, 19.93], [-8.09, 9.25, 19.91], [-8.07, 8.71, 21.51], [-8.05, 7.06, 21.52], [-9.42, 6.42, 22.16], [-6.72, 9.26, 22.07], [-5.38, 4.23, 7.78], [-2.69, 7.11, 7.56], [-4.03, 6.56, 8.2], [-4.04, 4.9, 8.26], [-4.03, 8.72, 9.89], [-4.03, 7.09, 9.85], [-2.69, 6.56, 10.61], [-2.69, 4.9, 10.61], [-5.38, 4.37, 12.17], [-2.69, 7.08, 12.17], [-4.03, 6.55, 12.94], [-4.03, 4.9, 12.94], [-4.03, 8.73, 14.5], [-4.03, 7.08, 14.5], [-2.69, 6.55, 15.27], [-2.69, 4.9, 15.27], [-5.38, 4.37, 16.82], [-2.69, 7.08, 16.82], [-4.03, 6.55, 17.6], [-4.03, 4.9, 17.6], [-6.71, 4.37, 19.15], [-4.03, 7.08, 19.14], [-5.35, 6.55, 19.91], [-5.36, 4.89, 19.94], [-5.36, 4.34, 21.5], [-2.69, 7.06, 21.48], [-4.0, 6.47, 22.22], [-4.05, 4.86, 22.32], [-5.38, 8.59, 7.78], [-5.38, 7.11, 7.56], [-6.72, 6.56, 8.2], [-6.72, 4.9, 8.26], [-6.72, 8.72, 9.89], [-6.72, 7.09, 9.85], [-5.38, 6.56, 10.61], [-5.38, 4.9, 10.61], [-5.38, 8.73, 12.17], [-5.38, 7.08, 12.17], [-6.72, 6.55, 12.94], [-6.72, 4.9, 12.94], [-6.72, 8.73, 14.5], [-6.72, 7.08, 14.5], [-5.38, 6.55, 15.27], [-5.38, 4.9, 15.27], [-5.38, 8.73, 16.82], [-5.38, 7.08, 16.82], [-6.72, 6.55, 17.6], [-6.72, 4.9, 17.6], [-6.72, 8.74, 19.17], [-6.71, 7.08, 19.16], [-8.06, 6.53, 19.92], [-5.35, 9.26, 19.91], [-5.35, 8.74, 21.54], [-5.31, 7.08, 21.48], [-6.65, 6.52, 22.12], [-6.66, 4.95, 22.26], [-2.69, 4.23, 7.78], [-2.69, 2.74, 7.56], [-1.35, 6.56, 8.2], [-1.35, 4.9, 8.26], [-4.03, 4.35, 9.89], [-4.03, 2.72, 9.85], [-2.69, 2.19, 10.61], [0.0, 4.9, 10.61], [-2.69, 4.37, 12.17], [-2.69, 2.72, 12.17], [-1.34, 6.55, 12.94], [-1.34, 4.9, 12.94], [-4.03, 4.37, 14.5], [-4.03, 2.72, 14.5], [-2.69, 2.18, 15.27], [0.0, 4.9, 15.27], [-2.69, 4.37, 16.82], [-2.69, 2.72, 16.82], [-1.34, 6.55, 17.6], [-1.34, 4.9, 17.6], [-4.03, 4.37, 19.15], [-4.04, 2.72, 19.14], [-2.69, 6.54, 19.91], [-2.71, 4.91, 19.91], [-2.69, 4.38, 21.49], [-2.74, 2.75, 21.44], [-1.35, 6.43, 22.18], [-1.36, 4.9, 22.15], [-10.76, 12.96, 7.78], [-10.76, 11.48, 7.56], [1.34, 2.2, 8.2], [-12.1, 9.27, 8.26], [1.34, 4.35, 9.89], [1.34, 2.72, 9.85], [-10.76, 10.93, 10.61], [-10.75, 9.27, 10.61], [-10.75, 13.1, 12.17], [-10.75, 11.45, 12.17], [-12.1, 10.92, 12.94], [-12.1, 9.27, 12.94], [1.34, 4.37, 14.5], [1.34, 2.72, 14.5], [-10.75, 10.92, 15.27], [-10.75, 9.27, 15.27], [-10.75, 13.1, 16.82], [-10.75, 11.45, 16.82], [-12.1, 10.92, 17.6], [-12.1, 9.27, 17.6], [1.35, 4.38, 19.16], [1.36, 2.73, 19.15], [0.02, 2.2, 19.9], [0.01, 0.55, 19.94], [-0.02, 0.06, 21.55], [-10.74, 11.48, 21.54], [1.33, 2.23, 22.2], [-12.12, 9.36, 22.27], [-0.0, 4.23, 7.78], [-0.0, 2.74, 7.56], [-1.35, 2.2, 8.2], [1.34, 4.9, 8.26], [-1.34, 4.35, 9.89], [-1.35, 2.72, 9.85], [-0.0, 2.19, 10.61], [0.0, 0.54, 10.61], [0.0, 4.37, 12.17], [0.0, 2.72, 12.17], [-1.34, 2.18, 12.94], [1.34, 4.9, 12.94], [-1.34, 4.37, 14.5], [-1.34, 2.72, 14.5], [0.0, 2.18, 15.27], [0.0, 0.53, 15.27], [0.0, 4.37, 16.82], [0.0, 2.72, 16.82], [-1.34, 2.18, 17.6], [1.34, 4.9, 17.6], [-1.34, 4.38, 19.16], [-1.34, 2.73, 19.15], [-2.7, 2.18, 19.88], [0.01, 4.92, 19.9], [0.0, 4.44, 21.54], [0.03, 2.8, 21.45], [-1.36, 2.24, 22.0], [1.36, 5.09, 22.21], [-5.28, 8.06, 35.74], [-7.7, 6.6, 34.48], [-5.54, 5.16, 34.48], [-7.52, 9.52, 34.57], [-5.27, 8.06, 33.38], [-9.53, 6.26, 32.05], [-8.2, 8.41, 32.05], [-6.62, 5.88, 31.95], [-5.27, 8.06, 30.76], [-7.74, 6.62, 29.49], [-5.5, 5.13, 29.49], [-7.52, 9.52, 29.49], [-5.26, 8.06, 28.21], [-9.5, 6.27, 27.04], [-8.18, 8.44, 27.01], [-6.58, 5.86, 27.0], [-5.27, 8.05, 25.53], [-7.77, 6.65, 24.66], [-5.64, 5.14, 24.38], [-7.44, 9.62, 24.66], [-0.8, 5.15, 35.74], [-3.22, 3.69, 34.48], [-1.06, 2.25, 34.48], [-3.04, 6.61, 34.57], [-0.79, 5.15, 33.38], [-5.04, 3.35, 32.05], [-3.72, 5.5, 32.05], [-2.14, 2.97, 31.95], [-0.79, 5.15, 30.76], [-3.25, 3.71, 29.49], [-1.02, 2.22, 29.49], [-3.03, 6.61, 29.49], [-0.81, 5.14, 28.18], [-5.05, 3.36, 26.98], [-3.7, 5.48, 26.98], [-2.16, 2.96, 26.99], [-0.9, 5.09, 25.44], [-3.3, 3.82, 24.48], [-1.16, 1.86, 24.59], [-3.02, 6.69, 24.62], [-9.76, 10.97, 35.74], [-12.18, 9.51, 34.48], [-10.02, 8.07, 34.48], [1.44, 3.7, 34.57], [-9.76, 10.97, 33.38], [-0.56, 0.44, 32.05], [0.76, 2.59, 32.05], [-11.1, 8.79, 31.95], [-9.76, 10.97, 30.76], [-12.22, 9.53, 29.49], [-9.99, 8.04, 29.49], [1.45, 3.69, 29.49], [-9.76, 10.97, 28.2], [-0.62, 0.39, 26.88], [0.82, 2.48, 27.05], [-11.06, 8.76, 26.98], [-9.74, 10.96, 25.52], [-12.17, 9.34, 24.44], [-9.87, 8.26, 24.41], [1.25, 3.38, 24.59]], "largest_force_eV_per_A": 0.06}, "run_times": ["structure search with the learned potential PET-MAD and D3 (256 atoms): 653 s on 16 vCPUs (AMD EPYC).", "r²SCAN+rVV10 potentials and edges of a bulk crystal in our DFT code (4 atoms): 3 s on 16 vCPUs (AMD EPYC).", "HSE06 band edges of a bulk crystal in our DFT code (4 atoms): 4 s on 16 vCPUs (AMD EPYC).", "r²SCAN+rVV10 relaxation of a slab in our DFT code, 5 runs (60 to 256 atoms): 110 to 3,875 s each on 16 vCPUs (AMD EPYC, Intel Xeon).", "r²SCAN+rVV10 single point of a slab in our DFT code, 5 runs (60 to 256 atoms): 46 to 302 s each on 16 vCPUs (AMD EPYC, Intel Xeon)."]}